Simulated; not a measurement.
{"formula": "LaRhF7", "space_group": "P2_1/c", "property": "altermagnetism and spin splitting", "method": {"name": "r²SCAN", "program": "dft", "known_error": "Its classing of a given order agreed with a second analysis for all 137 antiferromagnets in our tests, so it is as sure as the calculated order and structure."}, "notes": ["The remaining notes are on the crystal's structure and ground state.", "r²SCAN can choose the wrong magnetic order, or give one to a crystal that really has none."], "caution": "The crystal's structure or ground state is in some doubt; see the notes after the results.", "values": {"is_altermagnet": false, "largest_spin_moment_within_a_sphere_μB": 0.58, "best_other_order_less_best_altermagnet_meV_per_magnetic_atom": -2.3}, "structure": {"cell": {"a": 9.253, "b": 5.559, "c": 12.476, "beta": 118.54}, "sites": [["La", "4e", 0.1912, 0.246, 0.2663], ["Rh", "4e", 0.2727, 0.7452, 0.0429], ["F", "4e", 0.0403, 0.7421, 0.9522], ["F", "4e", 0.04, 0.6075, 0.7313], ["F", "4e", 0.2585, 0.5587, 0.1696], ["F", "4e", 0.2689, 0.0299, 0.125], ["F", "4e", 0.2809, 0.0431, 0.4638], ["F", "4e", 0.29, 0.5647, 0.4185], ["F", "4e", 0.4944, 0.2335, 0.3647]], "relaxed_in": "r²SCAN", "starting_structure": "a guess, made by putting other elements into another crystal's structure, and relaxing or resizing it with learned potentials"}, "ground_state": {"method": "r²SCAN", "program": "dft", "energy_above_hull_meV_per_atom": 0, "magnetic_order": "antiferromagnetic"}, "notes_on_the_results": {"notes": ["In the calculated order, spins are opposed in all of the Rh–Rh pairs at 5.37 Å and in all at 5.43 Å. The real crystal's pattern can be another.", "It isn't an altermagnet, since an inversion takes one spin's atoms to the other's, which makes the two spins' bands the same at every k-point. Of the orders that were searched, the best altermagnet lies 2.3 meV per Rh higher. That compares the best order of each sort on the structure and k-points of the search's rougher runs, and so leaves out what each gains by relaxing.", "The remaining notes are on the crystal's structure and ground state.", "Without a U, the gap in r²SCAN of a compound with moments on an open d shell can be several times too narrow.", "The ground state leaves out spin–orbit coupling, which is strong on Rh, and can change or remove the moments, and with them the order and any gap."]}}